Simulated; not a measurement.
{"material": "Pnnm RuAs₂(010) on Pnma MgB₄(001)", "family": "junctions of semiconductors and insulators", "design": {"substrate": "MgB4", "film": "RuAs2", "fit": 1}, "method": "One abrupt interface between two stoichiometric slabs in vacuum, at 0 K, with the film strained to the substrate. Indices are on the axes of each space group's standard setting. Each crystal was relaxed beforehand in r²SCAN+rVV10 in VASP. The learned potential PET-MAD ranked its faces and endings, and with D3 chose the arrangement, and but for magnetic metals and some other magnets set the film's thinning and inner displacements and each slab's far face, which DFT holds as they are. r²SCAN+rVV10 in our DFT code (PAW, 480 eV, dipole correction) relaxed up to 6 Å on each side of the interface, and the same atoms of each slab alone, for up to three pairs of endings. The values are those of the pair with the highest work of separation less the cost of its two cuts, which is the potential's less what the bare slabs gain in DFT. Band edges are those of the unstrained bulk crystals in HSE06, plus any spin–orbit shift from r²SCAN in VASP, lined up by the atoms' potentials in each slab's middle, and followed to the interface along any field there.", "check_against_measurements": {"summary": "The valence offsets were compared with published measurements on 103 pairs, whatever face was measured, and the conduction offsets on 40, many of them derived from measured gaps. They were 0.91 and 0.93 eV off (root mean square). Half of the valence offsets were within 0.38 eV, but 19 missed by over 1 eV, and the worst by 3.9 eV. Sorted afterwards, those with a face that is said to be made neutral by a partly filled plane, or with a warning of a field, did no better than predicting no change, and those with a gap of over 6 eV were about 1.2 eV off. The work and the dipole are unchecked. About a fifth of the library was added after this comparison: most of its magnets, ordered alloys and semimetals, every crystal of over 24 atoms, and those with Pr, Nd or a noble gas.", "properties": {"valence offset": {"bar": "missed, with a mean error in a change of 0.92 eV, against a bar of 0.35 and 1.76 for predicting no change", "least_change_taken_as_resolved": "0.95 eV"}, "conduction offset": {"bar": "missed, with a mean error in a change of 0.70 eV, against a bar of 0.35 and 1.42 for predicting no change", "least_change_taken_as_resolved": "0.95 eV"}}}, "warnings": ["Nothing tests how far the two crystals would react in time, or whether this interface could be grown. Other faces, endings or oxygen contents can give very different values."], "caution": "Some of these results are doubtful; see the notes after them.", "substrate": {"formula": "MgB4", "space_group": "Pnma", "lattice_lengths_A": [5.467, 4.377, 7.393], "face": "(001)", "cells_in_the_ending": 1, "outer_planes_before_relaxing": "MgB₂, B₂ at 0.7 Å, B₂ at 1.6 Å, MgB₂ at 2.2 Å", "on_the_relaxed_bare_face": "each element's outermost atom lies at a depth of 0.0 Å for Mg and 0.1 Å for B", "hse06_gap_eV": 0.67, "r2scan_rvv10_gap_without_spin_orbit_coupling_eV": 0.44, "spin_orbit_coupling_included": false, "bare_ionisation_energy_eV": 3.83, "bare_electron_affinity_eV": 3.16}, "film": {"formula": "RuAs2", "space_group": "Pnnm", "lattice_lengths_A": [5.427, 6.193, 2.992], "face": "(010)", "cells_in_the_ending": 1, "outer_planes_before_relaxing": "As, Ru at 0.8 Å, As at 1.7 Å", "on_the_relaxed_bare_face": "each element's outermost atom lies at a depth of 0.0 Å for As and 1.0 Å for Ru", "note": "The lattice lengths are the unstrained crystal's, and the bare levels the strained film's.", "hse06_gap_eV": 1.0, "r2scan_rvv10_gap_without_spin_orbit_coupling_eV": 0.62, "spin_orbit_coupling_included": true, "bare_ionisation_energy_eV": 5.86, "bare_electron_affinity_eV": 4.86}, "fit": "3 cells of RuAs₂(010) on 2 of MgB₄(001), with [100] along [100], in 47.9 Å² and 192 atoms; the film is strained by +0.7% and −2.5% in the plane and +0.2% along its normal", "values": {"valence_offset_eV": -1.28, "conduction_offset_eV": -0.96, "work_of_separation_J_per_m2": 2.16, "shortest_distance_across_A": 2.08, "interface_dipole_eV": 0.74, "alignment": "a broken gap (type III), with the lower conduction edge in RuAs₂ and the higher valence edge in MgB₄"}, "standard_errors": {"valence_offset_eV": 0.2, "conduction_offset_eV": 0.2, "interface_dipole_eV": 0.2}, "definitions": {"valence_offset_eV": "The film's valence edge less the substrate's.", "conduction_offset_eV": "The film's conduction edge less the substrate's.", "work_of_separation_J_per_m2": "The energy to part the interface into two relaxed slabs, with the film still strained.", "shortest_distance_across_A": "The shortest distance between an atom of the substrate and one of the film.", "interface_dipole_eV": "How far joining raises the film's levels against the substrate's, from where a common vacuum level puts them.", "standard_errors": "Rough allowances for tied endings, a field in a slab, charge in r²SCAN's bands or a semimetal's gap on the k-mesh. They aren't statistical, and leave out the method's own error."}, "search": ["the learned potential PET-MAD, with D3's dispersion, relaxed 32 placings of 2 pairs of endings, and has a work of separation of 2.27 J/m² for this one", "MgB₄ ends, before relaxing and in one cell of its face, in MgB₂, B₂ at 0.7 Å, B₂ at 1.6 Å, MgB₂ at 2.2 Å", "RuAs₂ ends, before relaxing and in one cell of its face, in As, Ru at 0.8 Å, As at 1.7 Å"], "other_endings": ["in the same DFT with MgB₄ ending in B₂, MgB₂ at 0.6 Å, MgB₂ at 2.2 Å, B₂ at 2.8 Å, which ranks 0.07 J/m² behind: valence offset −1.24 eV, conduction offset −0.91 eV, dipole +0.26 eV and work of separation 1.91 J/m², with a bare ionisation energy of 4.36 eV for MgB₄ and As–B nearest across (its joined cell's furthest atom, of As, moved 0.24 Å; less sure, for charge in r²SCAN's own bands and states deep in a bare slab's gap)"], "bonding": "shortest distance across 2.08 Å (As–B, the film's atom first); contacts within 1.17 times their covalent radii and 0.7 Å of both atoms' shortest: As–B 4.2 per nm² at 2.08 Å, As–Mg 6.3 per nm² at 2.45–2.77 Å, Ru–B 4.2 per nm² at 2.55 Å, Ru–Mg 6.3 per nm² at 2.71–2.95 Å", "structure": {"cell_A": [[0.0, 5.467, 0.0], [-8.754, 0.0, 0.0], [0.0, 0.0, 60.48]], "symbols": "B B Mg B B B B Mg B B B B Mg B B B B Mg B B B B Mg B B B B Mg B B B B Mg B B B B Mg B B B B Mg B B B B Mg B B B B Mg B B B B Mg B B B B Mg B B B B Mg B B B B Mg B B B B Mg B B B B Mg B B B B Mg B B B B Mg B B B B Mg B B B B Mg B B B B Mg B B B B Mg B B B B Mg B B As Ru As As Ru As As Ru As As Ru As As Ru As As Ru As As Ru As As Ru As As Ru As As Ru As As Ru As As Ru As As Ru As As Ru As As Ru As As Ru As As Ru As As Ru As As Ru As As Ru As As Ru As As Ru As As Ru As As Ru As", "substrate_atoms": 120, "positions_from_the_learned_potential_A": [[-1.1, 1.11, 7.47], [-1.1, 2.82, 7.68], [-3.29, 5.26, 7.39], [-4.11, 1.96, 8.05], [-2.47, 1.96, 8.04], [-0.25, 3.46, 9.0], [-1.95, 3.46, 9.0], [-1.1, 0.23, 9.57], [-3.29, 2.44, 9.66], [-3.29, 4.26, 9.65], [-3.29, 1.52, 11.11], [-3.28, 5.16, 11.15], [-1.09, 2.98, 11.22], [-0.26, 0.72, 11.78], [-1.93, 0.72, 11.78], [-4.12, 4.74, 12.71], [-2.44, 4.74, 12.71], [-3.28, 2.49, 13.27], [-1.09, 0.29, 13.34], [-1.09, 3.94, 13.37], [-1.09, 1.21, 14.82], [-1.09, 3.02, 14.85], [-3.28, 5.22, 14.92], [-4.12, 2.0, 15.48], [-2.44, 2.0, 15.48], [-0.25, 3.46, 16.41], [-1.93, 3.46, 16.41], [-1.09, 0.24, 16.97], [-3.28, 2.45, 17.03], [-3.28, 4.26, 17.07], [-3.28, 1.53, 18.51], [-3.28, 5.18, 18.55], [-1.09, 2.98, 18.61], [-0.25, 0.73, 19.17], [-1.93, 0.73, 19.17], [-4.12, 4.74, 20.1], [-2.44, 4.74, 20.1], [-3.28, 2.49, 20.66], [-1.09, 0.29, 20.73], [-1.09, 3.94, 20.76], [-1.09, 1.21, 22.21], [-1.09, 3.02, 22.24], [-3.28, 5.22, 22.31], [-4.12, 2.0, 22.87], [-2.44, 2.0, 22.87], [-0.26, 3.44, 23.81], [-1.93, 3.46, 23.82], [-1.12, 0.27, 24.37], [-3.28, 2.43, 24.44], [-3.28, 4.25, 24.52], [-3.28, 1.56, 25.93], [-3.28, 5.22, 26.01], [-1.09, 3.03, 26.07], [-0.24, 0.67, 26.54], [-1.91, 0.76, 26.61], [-4.11, 4.9, 27.65], [-2.45, 4.9, 27.65], [-3.27, 2.75, 28.0], [-0.95, 0.29, 28.08], [-1.18, 3.99, 28.32], [-5.48, 1.11, 7.47], [-5.47, 2.82, 7.68], [-7.67, 5.26, 7.39], [-8.48, 1.96, 8.05], [-6.85, 1.96, 8.04], [-4.62, 3.46, 9.0], [-6.33, 3.46, 9.0], [-5.47, 0.23, 9.57], [-7.66, 2.44, 9.66], [-7.66, 4.26, 9.65], [-7.66, 1.52, 11.11], [-7.66, 5.16, 11.15], [-5.47, 2.98, 11.22], [-4.64, 0.72, 11.78], [-6.31, 0.72, 11.78], [-8.5, 4.74, 12.71], [-6.82, 4.74, 12.71], [-7.66, 2.49, 13.27], [-5.47, 0.29, 13.34], [-5.47, 3.94, 13.37], [-5.47, 1.21, 14.82], [-5.47, 3.02, 14.85], [-7.66, 5.22, 14.92], [-8.5, 2.0, 15.48], [-6.82, 2.0, 15.48], [-4.63, 3.46, 16.41], [-6.31, 3.46, 16.41], [-5.47, 0.24, 16.97], [-7.66, 2.45, 17.03], [-7.66, 4.26, 17.07], [-7.66, 1.53, 18.51], [-7.66, 5.18, 18.55], [-5.47, 2.98, 18.61], [-4.63, 0.73, 19.17], [-6.31, 0.73, 19.17], [-8.5, 4.74, 20.1], [-6.82, 4.74, 20.1], [-7.66, 2.49, 20.66], [-5.47, 0.29, 20.73], [-5.47, 3.94, 20.76], [-5.47, 1.21, 22.21], [-5.47, 3.02, 22.24], [-7.66, 5.22, 22.31], [-8.5, 2.0, 22.87], [-6.82, 2.0, 22.87], [-4.63, 3.46, 23.82], [-6.31, 3.44, 23.81], [-5.45, 0.27, 24.37], [-7.66, 2.38, 24.41], [-7.66, 4.2, 24.47], [-7.66, 1.43, 25.86], [-7.66, 5.07, 25.94], [-5.44, 3.03, 26.07], [-4.65, 0.76, 26.61], [-6.33, 0.66, 26.55], [-8.5, 4.62, 27.56], [-6.82, 4.62, 27.56], [-7.65, 2.42, 27.94], [-5.61, 0.28, 28.08], [-5.38, 3.99, 28.32], [-1.82, 4.01, 53.09], [-3.28, 0.3, 52.13], [-1.82, 2.15, 51.42], [-3.28, 4.91, 49.95], [-1.82, 3.1, 49.14], [-3.28, 1.31, 48.31], [-1.82, 4.03, 46.88], [-3.28, 0.37, 46.05], [-1.82, 2.19, 45.22], [-3.28, 4.92, 43.78], [-1.82, 3.11, 42.95], [-3.28, 1.3, 42.12], [-1.82, 4.03, 40.67], [-3.28, 0.37, 39.84], [-1.82, 2.19, 39.01], [-3.28, 4.92, 37.57], [-1.82, 3.11, 36.74], [-3.28, 1.3, 35.91], [-1.82, 4.04, 34.49], [-3.28, 0.36, 33.66], [-1.83, 2.2, 32.83], [-3.28, 4.83, 31.44], [-1.77, 3.12, 30.5], [-3.28, 1.26, 29.98], [-4.74, 4.01, 53.09], [-6.2, 0.3, 52.13], [-4.74, 2.15, 51.42], [-6.2, 4.91, 49.95], [-4.74, 3.1, 49.14], [-6.2, 1.31, 48.31], [-4.74, 4.03, 46.88], [-6.2, 0.37, 46.05], [-4.74, 2.19, 45.22], [-6.2, 4.92, 43.78], [-4.74, 3.11, 42.95], [-6.2, 1.3, 42.12], [-4.74, 4.03, 40.67], [-6.2, 0.37, 39.84], [-4.74, 2.19, 39.01], [-6.2, 4.92, 37.57], [-4.74, 3.11, 36.74], [-6.2, 1.3, 35.91], [-4.74, 4.04, 34.49], [-6.2, 0.37, 33.64], [-4.73, 2.2, 32.83], [-6.22, 4.83, 31.43], [-4.78, 3.12, 30.5], [-6.08, 1.22, 29.86], [-7.66, 4.01, 53.09], [-0.36, 0.3, 52.13], [-7.65, 2.15, 51.42], [-0.36, 4.91, 49.95], [-7.66, 3.1, 49.14], [-0.36, 1.31, 48.31], [-7.66, 4.03, 46.88], [-0.36, 0.37, 46.05], [-7.66, 2.19, 45.22], [-0.36, 4.92, 43.78], [-7.66, 3.11, 42.95], [-0.36, 1.3, 42.12], [-7.66, 4.03, 40.67], [-0.36, 0.37, 39.84], [-7.66, 2.19, 39.01], [-0.36, 4.92, 37.57], [-7.66, 3.11, 36.74], [-0.36, 1.3, 35.91], [-7.66, 4.04, 34.48], [-0.37, 0.37, 33.64], [-7.66, 2.17, 32.82], [-0.34, 4.83, 31.42], [-7.66, 3.01, 30.59], [-0.47, 1.22, 29.85]], "relaxed_positions_A": [[-1.1, 1.11, 7.47], [-1.1, 2.82, 7.68], [-3.29, 5.26, 7.39], [-4.11, 1.96, 8.05], [-2.47, 1.96, 8.04], [-0.25, 3.46, 9.0], [-1.95, 3.46, 9.0], [-1.1, 0.23, 9.57], [-3.29, 2.44, 9.66], [-3.29, 4.26, 9.65], [-3.29, 1.52, 11.11], [-3.28, 5.16, 11.15], [-1.09, 2.98, 11.22], [-0.26, 0.72, 11.78], [-1.93, 0.72, 11.78], [-4.12, 4.74, 12.71], [-2.44, 4.74, 12.71], [-3.28, 2.49, 13.27], [-1.09, 0.29, 13.34], [-1.09, 3.94, 13.37], [-1.09, 1.21, 14.82], [-1.09, 3.02, 14.85], [-3.28, 5.22, 14.92], [-4.12, 2.0, 15.48], [-2.44, 2.0, 15.48], [-0.25, 3.46, 16.41], [-1.93, 3.46, 16.41], [-1.09, 0.24, 16.97], [-3.28, 2.45, 17.03], [-3.28, 4.26, 17.07], [-3.28, 1.53, 18.51], [-3.28, 5.18, 18.55], [-1.09, 2.98, 18.61], [-0.25, 0.73, 19.17], [-1.93, 0.73, 19.17], [-4.12, 4.74, 20.1], [-2.44, 4.74, 20.1], [-3.28, 2.49, 20.66], [-1.09, 0.29, 20.73], [-1.09, 3.94, 20.76], [-1.09, 1.21, 22.21], [-1.09, 3.02, 22.24], [-3.28, 5.22, 22.31], [-4.12, 2.0, 22.87], [-2.44, 2.0, 22.87], [-0.26, 3.45, 23.8], [-1.93, 3.46, 23.81], [-1.1, 0.25, 24.38], [-3.28, 2.46, 24.44], [-3.28, 4.28, 24.49], [-3.28, 1.58, 25.94], [-3.28, 5.26, 25.98], [-1.1, 3.01, 26.05], [-0.24, 0.68, 26.54], [-1.91, 0.76, 26.59], [-4.11, 4.87, 27.6], [-2.45, 4.87, 27.6], [-3.28, 2.77, 28.05], [-0.96, 0.25, 28.07], [-1.17, 3.97, 28.25], [-5.48, 1.11, 7.47], [-5.47, 2.82, 7.68], [-7.67, 5.26, 7.39], [-8.48, 1.96, 8.05], [-6.85, 1.96, 8.04], [-4.62, 3.46, 9.0], [-6.33, 3.46, 9.0], [-5.47, 0.23, 9.57], [-7.66, 2.44, 9.66], [-7.66, 4.26, 9.65], [-7.66, 1.52, 11.11], [-7.66, 5.16, 11.15], [-5.47, 2.98, 11.22], [-4.64, 0.72, 11.78], [-6.31, 0.72, 11.78], [-8.5, 4.74, 12.71], [-6.82, 4.74, 12.71], [-7.66, 2.49, 13.27], [-5.47, 0.29, 13.34], [-5.47, 3.94, 13.37], [-5.47, 1.21, 14.82], [-5.47, 3.02, 14.85], [-7.66, 5.22, 14.92], [-8.5, 2.0, 15.48], [-6.82, 2.0, 15.48], [-4.63, 3.46, 16.41], [-6.31, 3.46, 16.41], [-5.47, 0.24, 16.97], [-7.66, 2.45, 17.03], [-7.66, 4.26, 17.07], [-7.66, 1.53, 18.51], [-7.66, 5.18, 18.55], [-5.47, 2.98, 18.61], [-4.63, 0.73, 19.17], [-6.31, 0.73, 19.17], [-8.5, 4.74, 20.1], [-6.82, 4.74, 20.1], [-7.66, 2.49, 20.66], [-5.47, 0.29, 20.73], [-5.47, 3.94, 20.76], [-5.47, 1.21, 22.21], [-5.47, 3.02, 22.24], [-7.66, 5.22, 22.31], [-8.5, 2.0, 22.87], [-6.82, 2.0, 22.87], [-4.63, 3.46, 23.81], [-6.31, 3.45, 23.8], [-5.47, 0.25, 24.38], [-7.66, 2.42, 24.41], [-7.66, 4.23, 24.45], [-7.66, 1.47, 25.87], [-7.66, 5.12, 25.91], [-5.45, 3.01, 26.05], [-4.65, 0.76, 26.59], [-6.33, 0.68, 26.54], [-8.49, 4.64, 27.52], [-6.82, 4.64, 27.52], [-7.66, 2.46, 27.94], [-5.6, 0.25, 28.07], [-5.4, 3.97, 28.25], [-1.82, 3.99, 53.12], [-3.28, 0.27, 52.16], [-1.82, 2.13, 51.45], [-3.28, 4.88, 49.98], [-1.82, 3.07, 49.17], [-3.28, 1.29, 48.33], [-1.82, 4.01, 46.91], [-3.28, 0.35, 46.08], [-1.82, 2.16, 45.25], [-3.28, 4.9, 43.8], [-1.82, 3.09, 42.98], [-3.28, 1.27, 42.14], [-1.82, 4.01, 40.7], [-3.28, 0.35, 39.87], [-1.82, 2.16, 39.04], [-3.28, 4.9, 37.6], [-1.82, 3.09, 36.77], [-3.28, 1.27, 35.94], [-1.82, 4.01, 34.52], [-3.28, 0.33, 33.69], [-1.84, 2.17, 32.85], [-3.28, 4.82, 31.45], [-1.77, 3.09, 30.56], [-3.28, 1.22, 29.95], [-4.74, 3.99, 53.12], [-6.2, 0.27, 52.16], [-4.73, 2.13, 51.45], [-6.2, 4.88, 49.98], [-4.74, 3.07, 49.17], [-6.2, 1.29, 48.33], [-4.74, 4.01, 46.91], [-6.2, 0.35, 46.08], [-4.74, 2.16, 45.25], [-6.2, 4.9, 43.8], [-4.74, 3.09, 42.98], [-6.2, 1.27, 42.14], [-4.74, 4.01, 40.7], [-6.2, 0.35, 39.87], [-4.74, 2.16, 39.04], [-6.2, 4.9, 37.6], [-4.74, 3.09, 36.77], [-6.2, 1.27, 35.94], [-4.74, 4.01, 34.52], [-6.2, 0.35, 33.66], [-4.73, 2.17, 32.85], [-6.19, 4.83, 31.44], [-4.79, 3.09, 30.56], [-6.07, 1.21, 29.85], [-7.66, 3.99, 53.12], [-0.36, 0.27, 52.16], [-7.65, 2.13, 51.45], [-0.36, 4.88, 49.98], [-7.66, 3.07, 49.17], [-0.36, 1.29, 48.33], [-7.66, 4.01, 46.91], [-0.36, 0.35, 46.08], [-7.66, 2.16, 45.25], [-0.36, 4.9, 43.8], [-7.66, 3.09, 42.98], [-0.36, 1.27, 42.14], [-7.66, 4.01, 40.7], [-0.36, 0.35, 39.87], [-7.66, 2.16, 39.04], [-0.36, 4.9, 37.6], [-7.66, 3.09, 36.77], [-0.36, 1.27, 35.94], [-7.66, 4.03, 34.49], [-0.37, 0.35, 33.66], [-7.66, 2.14, 32.83], [-0.37, 4.84, 31.44], [-7.66, 3.01, 30.6], [-0.49, 1.21, 29.85]], "largest_force_eV_per_A": 0.042}, "notes_on_the_results": {"warnings": ["The slab of MgB₄ carries a field, by which its levels are put 0.23 eV higher at the interface than in its middle. The values are less sure for that.", "In r²SCAN's narrower gaps the two crystals' bands overlap, so charge that passes between them may make the offsets too small."]}, "run_times": ["structure search with the learned potential PET-MAD and D3 (192 atoms): 401 s on 16 vCPUs (AMD EPYC).", "r²SCAN+rVV10 potentials and edges of a bulk crystal in our DFT code, 2 runs (6 to 20 atoms): 4 to 9 s each on 16 vCPUs (AMD EPYC).", "HSE06 band edges of a bulk crystal in our DFT code, 2 runs (6 to 20 atoms): 6 to 8 s each on 16 vCPUs (AMD EPYC).", "r²SCAN+rVV10 relaxation of a slab in our DFT code, 5 runs (72 to 192 atoms): 75 to 1,668 s each on 16 vCPUs (AMD EPYC, Intel Xeon).", "r²SCAN+rVV10 single point of a slab in our DFT code, 5 runs (72 to 192 atoms): 67 to 395 s each on 16 vCPUs (AMD EPYC, Intel Xeon)."]}